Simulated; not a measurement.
{"formula": "Sr4Bi2O9", "space_group": "P2_1/c", "property": "effective masses", "method": {"name": "r²SCAN without spin–orbit coupling or phonons, as the bare bands' conductivity masses, averaged over each edge's carriers at 300 K", "program": "The DFT code and BoltzTraP2 26.3.1", "known_error": "We have no test on bands as narrow as its holes', whose masses depend strongly on the functional, and whose real carriers often hop as small polarons, while in our tests the electrons' masses of 12 semiconductors were 8% off HSE06's."}, "notes": ["A carrier's mass is the harmonic mean over directions.", "The distance to the next band is the least at one k-point, among the states within 0.1 eV of the edge.", "A density-of-states mass gives the effective density of states at 300 K, and can lie under the conductivity mass where a band isn't parabolic.", "Spin–orbit coupling on its heavy atoms can change the masses markedly.", "Values are capped at 50 mₑ. A heavier mass is only rough, and the interpolation's noise can make it far too light.", "Coordinates of k are in the reciprocal axes of the conventional cell.", "The remaining notes are on the crystal's structure and ground state.", "The gap in r²SCAN is typically 20 to 30% too narrow, by our tests."], "caution": "Some of these results are doubtful; see the notes after them.", "values": {"electron_mass_mₑ": 1.0, "electron_masses_by_direction_mₑ": {"along b": 0.62, "along a": 1.3, "normal to the ab plane": 1.9}, "electron_density_of_states_mass_mₑ": 0.99, "effective_density_of_conduction_states_at_300_K_per_cm3": 2.5e+19, "conduction_bottom_at": "Γ", "distance_to_the_next_conduction_band_eV": 0.0, "hole_mass_mₑ": 28, "hole_masses_by_direction_mₑ": {"along b": 15, "at 12° from the normal to the ab plane": 41, "at 12° from a": "over 50"}, "hole_density_of_states_mass_mₑ": 16, "effective_density_of_valence_states_at_300_K_per_cm3": 1.6e+21, "valence_top_at": "near k = (0.41, 0.39, 0.06)", "distance_to_the_next_valence_band_eV": 0.0}, "structure": {"cell": {"a": 8.45, "b": 6.124, "c": 19.716, "beta": 114.96}, "sites": [["Sr", "4e", 0.0718, 0.0525, 0.8293], ["Sr", "4e", 0.1592, 0.001, 0.6673], ["Sr", "4e", 0.2499, 0.5528, 0.0097], ["Sr", "4e", 0.4177, 0.0477, 0.1667], ["Bi", "2a", 0, 0, 0], ["Bi", "2b", 0.5, 0, 0], ["Bi", "4e", 0.3303, 0.5069, 0.8376], ["O", "4e", 0.0912, 0.2107, 0.5548], ["O", "4e", 0.143, 0.6637, 0.5986], ["O", "4e", 0.1518, 0.0513, 0.3792], ["O", "4e", 0.194, 0.1896, 0.2462], ["O", "4e", 0.2166, 0.7133, 0.2788], ["O", "4e", 0.2256, 0.5388, 0.4666], ["O", "4e", 0.4623, 0.0336, 0.6907], ["O", "4e", 0.4697, 0.2046, 0.9065], ["O", "4e", 0.4967, 0.7176, 0.9353]], "relaxed_in": "r²SCAN", "starting_structure": "a guess, made by putting other elements into another crystal's structure, and relaxing or resizing it with learned potentials"}, "ground_state": {"method": "r²SCAN", "program": "dft", "energy_above_hull_meV_per_atom": 0, "magnetic_order": "none"}, "notes_on_the_results": {"notes": ["Holes, whose edge lies at a point near k = (0.41, 0.39, 0.06): 15.2 mₑ along b, 41.4 at 12° from the normal to the ab plane and 57 at 12° from a, with a harmonic mean of 27.9. Their density-of-states mass, with all bands and valleys, is 16.2 mₑ. At the edge's own wavevector, the next band lies 0.03 eV lower. Among the states within 0.1 eV of the edge, that vertical distance falls to zero.", "HSE06 puts the valence top at Γ, so the holes' masses may differ from these.", "A check of the slopes at some points suggests that the interpolation makes the holes about 11% too heavy."]}, "run_times": {"this_property": ["r²SCAN single point with band energies, 7 runs (60 atoms, 12 k-points): from 15 s (bands at 1 k-point) to 3.6 min (bands at 320 k-points) on 16 vCPUs (AMD EPYC), summing to 13 min.", "BoltzTraP2, band interpolation and Boltzmann transport (60 atoms, 24 bands, 391 irreducible k-points): 16 s on 4 vCPUs (AMD EPYC).", "Together these used 3.4 vCPU-hours."]}}